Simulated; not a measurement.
{"material": "Amm2 BaTiO₃(010) on P-62m CaP(10-10)", "family": "junctions of semiconductors and insulators", "design": {"substrate": "CaP", "film": "BaTiO3 Amm2", "fit": 1}, "method": "One abrupt interface between two stoichiometric slabs in vacuum, at 0 K, with the film strained to the substrate. Indices are on the axes of each space group's standard setting. Each crystal was relaxed beforehand in r²SCAN+rVV10 in VASP. The learned potential PET-MAD ranked its faces and endings, and with D3 chose the arrangement, and but for magnetic metals and some other magnets set the film's thinning and inner displacements and each slab's far face, which DFT holds as they are. r²SCAN+rVV10 in our DFT code (PAW, 480 eV, dipole correction) relaxed up to 6 Å on each side of the interface, and the same atoms of each slab alone, for up to three pairs of endings. The values are those of the pair with the highest work of separation less the cost of its two cuts, which is the potential's less what the bare slabs gain in DFT. Band edges are those of the unstrained bulk crystals in HSE06, plus any spin–orbit shift from r²SCAN in VASP, lined up by the atoms' potentials in each slab's middle, and followed to the interface along any field there.", "check_against_measurements": {"summary": "The valence offsets were compared with published measurements on 103 pairs, whatever face was measured, and the conduction offsets on 40, many of them derived from measured gaps. They were 0.91 and 0.93 eV off (root mean square). Half of the valence offsets were within 0.38 eV, but 19 missed by over 1 eV, and the worst by 3.9 eV. Sorted afterwards, those with a face that is said to be made neutral by a partly filled plane, or with a warning of a field, did no better than predicting no change, and those with a gap of over 6 eV were about 1.2 eV off. The work and the dipole are unchecked. About a fifth of the library was added after this comparison: most of its magnets, ordered alloys and semimetals, every crystal of over 24 atoms, and those with Pr, Nd or a noble gas.", "properties": {"valence offset": {"bar": "missed, with a mean error in a change of 0.92 eV, against a bar of 0.35 and 1.76 for predicting no change", "least_change_taken_as_resolved": "0.95 eV"}, "conduction offset": {"bar": "missed, with a mean error in a change of 0.70 eV, against a bar of 0.35 and 1.42 for predicting no change", "least_change_taken_as_resolved": "0.95 eV"}}}, "warnings": ["Nothing tests how far the two crystals would react in time, or whether this interface could be grown. Other faces, endings or oxygen contents can give very different values."], "caution": "Some of these results are doubtful; see the notes after them.", "substrate": {"formula": "CaP", "space_group": "P-62m", "lattice_lengths_A": [7.626, 7.626, 5.704], "face": "(10-10)", "cells_in_the_ending": 1, "outer_planes_before_relaxing": "CaP₂, Ca at 0.3 Å, Ca₂P₂ at 2.4 Å", "on_the_relaxed_bare_face": "each element's outermost atom lies at a depth of 0.0 Å for Ca and 0.0 Å for P", "hse06_gap_eV": 1.03, "r2scan_rvv10_gap_without_spin_orbit_coupling_eV": 0.59, "spin_orbit_coupling_included": false, "bare_ionisation_energy_eV": 3.34, "bare_electron_affinity_eV": 2.31}, "film": {"formula": "BaTiO3", "space_group": "Amm2", "lattice_lengths_A": [3.972, 5.668, 5.683], "face": "(010)", "cells_in_the_ending": 1, "outer_planes_before_relaxing": "O, BaTiO at 1.4 Å, O₂ at 2.8 Å (the cut goes through a plane of O₂, and leaves it partly filled, with O)", "on_the_relaxed_bare_face": "each element's outermost atom lies at a depth of 0.0 Å for O, 1.1 Å for Ba and 1.2 Å for Ti", "note": "The lattice lengths are the unstrained crystal's, and the bare levels the strained film's.", "hse06_gap_eV": 3.52, "r2scan_rvv10_gap_without_spin_orbit_coupling_eV": 2.44, "spin_orbit_coupling_included": true, "bare_ionisation_energy_eV": 7.15, "bare_electron_affinity_eV": 3.64}, "fit": "2 cells of BaTiO₃(010) on 1 of CaP(10-10), with [001] along [0001], in 43.5 Å² and 118 atoms; the film is strained by +0.4% and −4.0% in the plane and +2.1% along its normal", "values": {"valence_offset_eV": -2.68, "conduction_offset_eV": -0.19, "work_of_separation_J_per_m2": 1.21, "shortest_distance_across_A": 1.67, "interface_dipole_eV": 1.14, "alignment": "staggered (type II), with the lower conduction edge in BaTiO₃ and the higher valence edge in CaP"}, "standard_errors": {}, "definitions": {"valence_offset_eV": "The film's valence edge less the substrate's.", "conduction_offset_eV": "The film's conduction edge less the substrate's.", "work_of_separation_J_per_m2": "The energy to part the interface into two relaxed slabs, with the film still strained.", "shortest_distance_across_A": "The shortest distance between an atom of the substrate and one of the film.", "interface_dipole_eV": "How far joining raises the film's levels against the substrate's, from where a common vacuum level puts them."}, "search": ["the learned potential PET-MAD, with D3's dispersion, relaxed 32 placings, and has a work of separation of 1.41 J/m² for this one", "CaP ends, before relaxing and in one cell of its face, in CaP₂, Ca at 0.3 Å, Ca₂P₂ at 2.4 Å", "BaTiO₃ ends, before relaxing and in one cell of its face, in O, BaTiO at 1.4 Å, O₂ at 2.8 Å (the cut goes through a plane of O₂, and leaves it partly filled, with O)"], "other_endings": [], "bonding": "shortest distance across 1.67 Å (O–P, the film's atom first); contacts within 1.17 times their covalent radii and 0.7 Å of both atoms' shortest: O–P 2.3 per nm² at 1.67 Å, O–Ca 9.2 per nm² at 2.25–2.39 Å, Ba–P 2.3 per nm² at 3.36 Å", "structure": {"cell_A": [[5.704, 0.0, 0.0], [0.0, 7.626, 0.0], [0.0, 0.0, 60.48]], "symbols": "Ca P P Ca Ca Ca P P Ca P P Ca Ca P P Ca Ca Ca P P Ca P P Ca Ca P P Ca Ca Ca P P Ca P P Ca Ca P P Ca Ca Ca P P Ca P P Ca O Ba Ti O O O Ba Ti O O O Ba Ti O O O Ba Ti O O O Ba Ti O O O Ba Ti O O O Ba Ti O O O Ba Ti O O O Ba Ti O O O Ba Ti O O O Ba Ti O O O Ba Ti O O O Ba Ti O O O Ba Ti O O", "substrate_atoms": 48, "positions_from_the_learned_potential_A": [[2.85, 5.47, 7.53], [4.59, 7.57, 7.57], [1.1, 7.57, 7.57], [0.0, 2.43, 7.81], [5.7, 6.14, 9.77], [2.85, 1.05, 9.7], [3.98, 3.79, 9.65], [1.73, 3.79, 9.65], [0.0, 2.62, 11.76], [4.56, 0.0, 11.91], [1.15, 0.0, 11.91], [2.85, 5.18, 12.07], [2.85, 1.36, 13.96], [4.56, 3.81, 14.11], [1.15, 3.81, 14.11], [0.0, 6.45, 14.28], [0.0, 2.35, 16.32], [2.85, 4.9, 16.32], [3.97, 7.63, 16.32], [1.73, 7.63, 16.32], [0.0, 6.45, 18.35], [4.56, 3.81, 18.52], [1.15, 3.81, 18.52], [2.85, 1.36, 18.68], [2.85, 5.18, 20.56], [4.56, 7.63, 20.72], [1.15, 7.63, 20.72], [0.0, 2.64, 20.89], [0.0, 6.16, 22.92], [2.85, 1.09, 22.92], [3.97, 3.81, 22.92], [1.73, 3.81, 22.92], [0.0, 2.64, 24.96], [4.56, 0.0, 25.12], [1.15, 0.0, 25.12], [2.85, 5.18, 25.28], [2.86, 1.36, 27.11], [4.55, 3.8, 27.32], [1.16, 3.8, 27.35], [0.01, 6.42, 27.43], [5.66, 2.27, 29.43], [2.91, 4.87, 29.51], [4.0, 7.58, 29.56], [1.76, 7.6, 29.38], [0.2, 6.46, 31.34], [4.55, 3.74, 31.8], [1.04, 3.79, 31.55], [2.69, 1.38, 31.81], [1.37, 3.34, 52.95], [5.65, 1.43, 51.85], [2.58, 3.34, 51.71], [3.04, 1.43, 51.83], [1.46, 3.34, 50.28], [4.37, 3.34, 50.3], [2.82, 1.43, 48.83], [5.56, 3.34, 48.88], [0.08, 1.43, 48.87], [4.34, 3.33, 47.46], [1.49, 3.33, 47.37], [5.65, 1.44, 45.97], [2.71, 3.36, 45.97], [2.93, 1.43, 45.97], [1.49, 3.33, 44.57], [4.34, 3.33, 44.48], [2.8, 1.44, 43.08], [5.56, 3.36, 43.08], [0.08, 1.43, 43.08], [4.34, 3.33, 41.67], [1.49, 3.33, 41.59], [5.65, 1.44, 40.18], [2.71, 3.36, 40.18], [2.93, 1.43, 40.18], [1.45, 3.35, 38.73], [4.33, 3.35, 38.64], [2.86, 1.44, 37.34], [5.67, 3.34, 37.35], [0.07, 1.44, 37.23], [4.37, 3.34, 35.78], [1.56, 3.3, 35.76], [0.05, 1.47, 34.4], [2.91, 3.37, 34.5], [3.16, 1.4, 34.18], [1.65, 3.2, 32.99], [1.37, 7.15, 52.95], [5.65, 5.25, 51.85], [2.58, 7.15, 51.71], [3.04, 5.24, 51.83], [1.46, 7.15, 50.28], [4.37, 7.15, 50.3], [2.82, 5.25, 48.83], [5.56, 7.15, 48.88], [0.08, 5.24, 48.87], [4.34, 7.15, 47.46], [1.49, 7.15, 47.37], [5.65, 5.25, 45.97], [2.71, 7.17, 45.97], [2.93, 5.25, 45.97], [1.49, 7.15, 44.57], [4.34, 7.15, 44.48], [2.8, 5.25, 43.08], [5.56, 7.17, 43.08], [0.08, 5.25, 43.08], [4.34, 7.15, 41.67], [1.49, 7.15, 41.59], [5.65, 5.25, 40.18], [2.71, 7.17, 40.18], [2.93, 5.25, 40.18], [1.46, 7.16, 38.74], [4.33, 7.15, 38.64], [2.86, 5.26, 37.33], [5.62, 7.16, 37.31], [0.1, 5.25, 37.21], [4.37, 7.16, 35.78], [1.5, 7.21, 35.82], [0.07, 5.22, 34.47], [2.73, 7.15, 34.5], [2.98, 5.28, 34.38], [1.52, 7.27, 33.03]], "relaxed_positions_A": [[2.85, 5.47, 7.53], [4.59, 7.57, 7.57], [1.1, 7.57, 7.57], [0.0, 2.43, 7.81], [5.7, 6.14, 9.77], [2.85, 1.05, 9.7], [3.98, 3.79, 9.65], [1.73, 3.79, 9.65], [0.0, 2.62, 11.76], [4.56, 0.0, 11.91], [1.15, 0.0, 11.91], [2.85, 5.18, 12.07], [2.85, 1.36, 13.96], [4.56, 3.81, 14.11], [1.15, 3.81, 14.11], [0.0, 6.45, 14.28], [0.0, 2.35, 16.32], [2.85, 4.9, 16.32], [3.97, 7.63, 16.32], [1.73, 7.63, 16.32], [0.0, 6.45, 18.35], [4.56, 3.81, 18.52], [1.15, 3.81, 18.52], [2.85, 1.36, 18.68], [2.85, 5.18, 20.56], [4.56, 7.63, 20.72], [1.15, 7.63, 20.72], [0.0, 2.64, 20.89], [0.0, 6.16, 22.92], [2.85, 1.09, 22.92], [3.97, 3.81, 22.92], [1.73, 3.81, 22.92], [0.0, 2.64, 24.96], [4.56, 0.0, 25.12], [1.15, 0.0, 25.12], [2.85, 5.18, 25.28], [2.86, 1.37, 27.12], [4.56, 3.8, 27.3], [1.15, 3.81, 27.33], [0.01, 6.43, 27.46], [5.66, 2.27, 29.45], [2.93, 4.88, 29.53], [3.98, 7.6, 29.54], [1.77, 7.61, 29.4], [0.19, 6.48, 31.41], [4.61, 3.78, 31.72], [1.09, 3.82, 31.55], [2.69, 1.37, 31.87], [1.36, 3.34, 53.01], [5.65, 1.44, 51.91], [2.58, 3.34, 51.77], [3.04, 1.43, 51.89], [1.46, 3.34, 50.34], [4.37, 3.34, 50.36], [2.81, 1.44, 48.89], [5.56, 3.34, 48.94], [0.08, 1.43, 48.93], [4.34, 3.34, 47.52], [1.49, 3.34, 47.43], [5.65, 1.44, 46.03], [2.71, 3.36, 46.03], [2.93, 1.44, 46.03], [1.49, 3.34, 44.63], [4.34, 3.34, 44.54], [2.8, 1.44, 43.14], [5.56, 3.36, 43.14], [0.08, 1.44, 43.14], [4.34, 3.34, 41.73], [1.49, 3.34, 41.65], [5.65, 1.44, 40.24], [2.71, 3.36, 40.24], [2.93, 1.44, 40.24], [1.42, 3.35, 38.81], [4.31, 3.36, 38.71], [2.86, 1.44, 37.4], [5.66, 3.35, 37.42], [0.08, 1.45, 37.26], [4.33, 3.35, 35.83], [1.55, 3.3, 35.82], [0.03, 1.46, 34.49], [2.88, 3.37, 34.58], [3.15, 1.43, 34.19], [1.64, 3.17, 32.99], [1.36, 7.15, 53.01], [5.65, 5.25, 51.91], [2.58, 7.16, 51.77], [3.04, 5.25, 51.89], [1.46, 7.15, 50.34], [4.37, 7.15, 50.36], [2.81, 5.25, 48.89], [5.56, 7.16, 48.94], [0.08, 5.25, 48.93], [4.34, 7.15, 47.52], [1.49, 7.15, 47.43], [5.65, 5.26, 46.03], [2.71, 7.18, 46.03], [2.93, 5.25, 46.03], [1.49, 7.15, 44.63], [4.34, 7.15, 44.54], [2.8, 5.26, 43.14], [5.56, 7.18, 43.14], [0.08, 5.25, 43.14], [4.34, 7.15, 41.73], [1.49, 7.15, 41.65], [5.65, 5.26, 40.24], [2.71, 7.18, 40.24], [2.93, 5.25, 40.24], [1.43, 7.16, 38.81], [4.31, 7.15, 38.71], [2.85, 5.26, 37.39], [5.62, 7.17, 37.37], [0.1, 5.25, 37.24], [4.33, 7.16, 35.84], [1.52, 7.21, 35.87], [0.04, 5.23, 34.54], [2.74, 7.15, 34.53], [2.95, 5.26, 34.37], [1.5, 7.3, 33.05]], "largest_force_eV_per_A": 0.057}, "notes_on_the_results": {"warnings": ["The slab of BaTiO₃ carries a field, by which its levels are put 0.18 eV lower at the interface than in its middle. The values are less sure for that.", "In the slab of BaTiO₃, the elements' potentials have shifted from the bulk's by amounts that differ by 0.41 eV, and their mean places its edges.", "BaTiO₃'s bare levels, and so the dipole, are those of its partly filled plane, and may be far from a real surface's. So may the line-up, where the crystals hardly bond.", "The joined cell has next to no gap in r²SCAN, so the offsets depend on how the states there are filled."]}, "run_times": ["structure search with the learned potential PET-MAD and D3 (118 atoms): 177 s on 16 vCPUs (AMD EPYC).", "r²SCAN+rVV10 potentials and edges of a bulk crystal in our DFT code, 2 runs (5 to 12 atoms): 6 to 17 s each on 16 vCPUs (AMD EPYC, Intel Xeon).", "HSE06 band edges of a bulk crystal in our DFT code, 2 runs (5 to 12 atoms): 13 to 19 s each on 16 vCPUs (AMD EPYC, Intel Xeon).", "r²SCAN+rVV10 relaxation of a slab in our DFT code, 3 runs (48 to 118 atoms): 62 to 381 s each on 16 vCPUs (Intel Xeon).", "r²SCAN+rVV10 single point of a slab in our DFT code, 3 runs (48 to 118 atoms): 33 to 468 s each on 16 vCPUs (Intel Xeon)."]}